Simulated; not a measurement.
{"formula": "FrK2Sb", "space_group": "Fm-3m", "property": "band gap", "method": {"name": "HSE06, without phonons or spin–orbit coupling, but for the values that name the coupling", "program": "dft", "known_error": "In our tests on 150 semiconductors to which it gave 1 to 4 eV, HSE06 missed the measured gap by 0.3 eV on average, and was up to about 1 eV too narrow in ionic ones."}, "notes": ["The change that spin–orbit coupling makes to the gap is from HSE06 made self-consistent with it.", "In our tests on 16 gaps under 4 eV, HSE06 with the coupling was 0.2 eV narrower than measured on average, and it can be 1 eV narrower in an ionic crystal.", "The remaining notes are on the crystal's structure and ground state.", "Nearly all the compounds of Fr from which the hull is built are copies of like elements' compounds, so a missing competing phase is likelier than usual."], "structure": {"cell": {"a": 8.627}, "sites": [["Fr", "4a", 0, 0, 0], ["K", "8c", 0.25, 0.25, 0.25], ["Sb", "4b", 0.5, 0.5, 0.5]], "relaxed_in": "r²SCAN+rVV10", "starting_structure": "a guess, made by putting other elements into another crystal's structure, with its cell estimated from like compounds, by learned potentials and a fit to DFT's volumes"}, "values": {"band_gap_eV": 1.41, "gap_type": "direct", "valence_top_at": "Γ", "conduction_bottom_at": "Γ", "least_direct_gap_eV": 1.41, "band_gap_with_spin_orbit_eV": 1.2, "least_direct_gap_with_spin_orbit_eV": 1.2}, "ground_state": {"method": "r²SCAN+rVV10", "program": "dft", "energy_above_hull_meV_per_atom": 0, "band_gap_eV": 1.36, "band_gap_with_spin_orbit_eV": 1.19, "magnetic_order": "none"}, "run_times": {"this_property": ["HSE06 single point with band energies (4 atoms, 5×5×5 k-mesh, bands at 4 k-points): 17 s on 16 vCPUs (Intel Xeon).", "HSE06 single point (4 atoms, 3×3×3 k-mesh): 9 s on 16 vCPUs (Intel Xeon).", "HSE06+SOC single point (4 atoms, 3×3×3 k-mesh): 75 s on 16 vCPUs (Intel Xeon).", "Together these used 27 vCPU-minutes."]}}